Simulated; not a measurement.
{"material": "Im-3m Fe(100) on I4/mmm OsAl₂(001)", "family": "metals on semiconductors and insulators", "design": {"substrate": "OsAl2", "film": "Fe", "fit": 1}, "method": "One abrupt interface between two stoichiometric slabs in vacuum, at 0 K, with the film strained to the substrate. Indices are on the axes of each space group's standard setting. Each crystal was relaxed beforehand in r²SCAN+rVV10 in VASP. The learned potential PET-MAD ranked its faces and endings, and with D3 chose the arrangement, and but for magnetic metals and some other magnets set the film's thinning and inner displacements and each slab's far face, which DFT holds as they are. r²SCAN+rVV10 in our DFT code (PAW, 480 eV, dipole correction) relaxed up to 6 Å on each side of the interface, and the same atoms of each slab alone, for up to three pairs of endings. The values are those of the pair with the highest work of separation less the cost of its two cuts, which is the potential's less what the bare slabs gain in DFT. Band edges are those of the unstrained bulk crystals in HSE06, plus any spin–orbit shift from r²SCAN in VASP, lined up by the atoms' potentials in each slab's middle, and followed to the interface along any field there.", "check_against_measurements": {"summary": "The barriers were compared with published measurements on 249 pairs, whatever face was measured and with a pair's two barriers related by its measured gap, and were 0.45 eV off for electrons and 0.53 for holes (root mean square), with the largest misses on wide gaps. Their differences between two substrates under one metal beat predicting none, though for electrons only narrowly without the gaps of over 5 eV, but those between two metals on one substrate didn't: they were 0.44 eV off against 0.38, though 70% of those measured at 0.2 eV or more had the right sign. The works were compared with those of 62 pairs, mostly from liquid drops on ceramics or glass and then raised by 28% (the median by which the solid metals' calculated surface energies exceed their liquids' measured surface tensions), and were 0.76 J/m² too high on average, most of all on nitrides, SiC and diamond, and their differences were worse than predicting none (1.04 against 0.54 J/m²). The dipole is unchecked. Where two metals' barriers were calculated to differ by 0.65 eV or more, the measured difference was typically a third of that, so a ranking of metals is the calculation's, and may not hold in real contacts. The 25 electron barriers that were calculated at 0.6 eV or less, with 1.5 eV or more for holes, were 0.5 eV too low on average. About a fifth of the library was added after this comparison: most of its magnets, ordered alloys and semimetals, every crystal of over 24 atoms, and those with Pr, Nd or a noble gas. Eleven electron barriers with those metals, seven of them Cr's, were then 0.77 eV off, or 0.43 without Cr on BN, which was 2.2 eV too low. Three more were stopped unfinished.", "properties": {"electron barrier": {"bar": "missed, with an error in a change of substrate of 0.63 eV, against a bar of 0.40 and 1.31 for predicting no change", "least_change_taken_as_resolved": "0.65 eV"}, "hole barrier": {"bar": "missed, with an error in a change of substrate of 0.80 eV, against a bar of 0.40 and 1.71 for predicting no change", "least_change_taken_as_resolved": "0.8 eV"}}, "failed": {"a barrier's change between two metals on one substrate": "an error of 0.44 eV, against a bar of 0.40 and 0.38 for predicting no change", "work of separation": "an error in a change of 1.04 J/m², against a bar of 0.45 and 0.54 for predicting no change"}}, "known_limit": "Against measurements of liquid metals on crystals with a gap, this method's works of separation did worse than predicting no change. They are those of ideal, clean faces, and can be many times the measured ones, above all on diamond, SiC and nitrides. Our DFT code often warns that a k-mesh, which is shifted off Γ, lacks the crystal's symmetry. For 107 bulk crystals with that warning, the HSE06 gaps were within 0.1 eV of VASP's. Its effect on the slabs is untested.", "warnings": ["Nothing tests how far the two crystals would react in time, or whether this interface could be grown. Other faces, endings or oxygen contents can give very different values."], "caution": "Some of these results are doubtful; see the notes after them.", "substrate": {"formula": "OsAl2", "space_group": "I4/mmm", "lattice_lengths_A": [3.149, 3.149, 8.285], "face": "(001)", "cells_in_the_ending": 1, "outer_planes_before_relaxing": "Al, Os at 1.3 Å, Al at 2.7 Å", "on_the_relaxed_bare_face": "each element's outermost atom lies at a depth of 0.0 Å for Al and 1.3 Å for Os", "hse06_gap_eV": 1.03, "r2scan_rvv10_gap_without_spin_orbit_coupling_eV": 0.5, "spin_orbit_coupling_included": true, "bare_ionisation_energy_eV": 3.94, "bare_electron_affinity_eV": 2.9}, "film": {"formula": "Fe", "space_group": "Im-3m", "lattice_lengths_A": [2.855, 2.855, 2.855], "face": "(100)", "cells_in_the_ending": 1, "outer_planes_before_relaxing": "Fe, Fe at 1.4 Å, Fe at 2.9 Å", "note": "The lattice lengths are the unstrained crystal's, and the bare levels the strained film's.", "bare_work_function_eV": 3.85}, "fit": "5 cells of Fe(100) on 4 of OsAl₂(001), with [012] along [010], in 39.7 Å² and 117 atoms; the film is strained by −1.3% and −1.3% in the plane and +1.5% along its normal", "values": {"electron_barrier_eV": 0.39, "hole_barrier_eV": 0.65, "work_of_separation_J_per_m2": 3.22, "shortest_distance_across_A": 2.35, "interface_dipole_eV": 0.56}, "standard_errors": {}, "definitions": {"electron_barrier_eV": "The substrate's conduction edge less the Fermi level.", "hole_barrier_eV": "The Fermi level less the substrate's valence edge.", "work_of_separation_J_per_m2": "The energy to part the interface into two relaxed slabs, with the film still strained.", "shortest_distance_across_A": "The shortest distance between an atom of the substrate and one of the film.", "interface_dipole_eV": "How far joining raises the film's levels against the substrate's, from where a common vacuum level puts them."}, "search": ["the learned potential PET-MAD, with D3's dispersion, relaxed 32 placings, and has a work of separation of 4.17 J/m² for this one", "OsAl₂ ends, before relaxing and in one cell of its face, in Al, Os at 1.3 Å, Al at 2.7 Å", "the potential has no spin, and was given Cr in place of Fe", "in the search, ferromagnetic Fe kept its bulk's structure throughout"], "other_endings": [], "bonding": "shortest distance across 2.35 Å (Fe–Al, the film's atom first); contacts within 1.17 times their covalent radii and 0.7 Å of both atoms' shortest: Fe–Al 30.3 per nm² at 2.35–2.62 Å, Fe–Os 2.5 per nm² at 3.16 Å", "structure": {"cell_A": [[6.298, 0.0, 0.0], [0.0, 6.298, 0.0], [0.0, 0.0, 50.4]], "symbols": "Al Os Al Al Os Al Al Os Al Al Os Al Al Os Al Al Os Al Al Os Al Al Os Al Al Os Al Al Os Al Al Os Al Al Os Al Al Os Al Al Os Al Al Os Al Al Os Al Al Os Al Al Os Al Al Os Al Al Os Al Al Os Al Al Os Al Al Os Al Al Os Al Fe Fe Fe Fe Fe Fe Fe Fe Fe Fe Fe Fe Fe Fe Fe Fe Fe Fe Fe Fe Fe Fe Fe Fe Fe Fe Fe Fe Fe Fe Fe Fe Fe Fe Fe Fe Fe Fe Fe Fe Fe Fe Fe Fe Fe", "substrate_atoms": 72, "positions_from_the_learned_potential_A": [[0.01, 0.0, 6.86], [1.58, 1.57, 8.17], [0.0, 0.0, 9.49], [1.58, 1.58, 10.97], [0.0, 0.0, 12.28], [1.57, 1.57, 13.61], [0.0, 0.0, 15.08], [1.57, 1.57, 16.42], [0.0, 0.0, 17.76], [1.57, 1.57, 19.22], [0.0, 0.0, 20.56], [1.57, 1.57, 21.9], [0.0, 0.0, 23.37], [1.57, 1.57, 24.7], [0.0, 0.0, 26.04], [1.64, 1.49, 27.59], [0.0, 0.0, 28.68], [1.72, 2.2, 30.31], [0.01, 3.15, 6.86], [1.58, 4.72, 8.17], [0.0, 3.15, 9.49], [1.58, 4.72, 10.97], [0.0, 3.15, 12.28], [1.57, 4.72, 13.61], [0.0, 3.15, 15.08], [1.57, 4.72, 16.42], [0.0, 3.15, 17.76], [1.57, 4.72, 19.22], [0.0, 3.15, 20.56], [1.57, 4.72, 21.9], [0.0, 3.15, 23.37], [1.57, 4.72, 24.7], [6.3, 3.15, 26.07], [1.66, 4.79, 27.59], [6.3, 3.15, 28.68], [0.95, 4.87, 30.31], [3.15, 0.0, 6.86], [4.73, 1.57, 8.17], [3.15, 0.0, 9.49], [4.73, 1.58, 10.97], [3.15, 0.0, 12.28], [4.72, 1.57, 13.61], [3.15, 0.0, 15.08], [4.72, 1.57, 16.42], [3.15, 0.0, 17.76], [4.72, 1.57, 19.22], [3.15, 0.0, 20.56], [4.72, 1.57, 21.9], [3.15, 0.0, 23.37], [4.72, 1.57, 24.7], [3.15, 0.0, 25.94], [4.64, 1.51, 27.59], [3.15, 6.3, 29.31], [5.36, 1.42, 30.32], [3.15, 3.15, 6.86], [4.73, 4.72, 8.17], [3.15, 3.15, 9.49], [4.73, 4.72, 10.97], [3.15, 3.15, 12.28], [4.72, 4.72, 13.61], [3.15, 3.15, 15.08], [4.72, 4.72, 16.42], [3.15, 3.15, 17.76], [4.72, 4.72, 19.22], [3.15, 3.15, 20.56], [4.72, 4.72, 21.9], [3.15, 3.15, 23.37], [4.72, 4.72, 24.7], [3.15, 3.15, 26.04], [4.66, 4.81, 27.59], [3.15, 3.15, 28.68], [4.58, 4.08, 30.32], [1.26, 0.63, 43.54], [0.63, 5.03, 42.1], [1.26, 0.63, 40.65], [0.63, 5.03, 39.2], [1.26, 0.63, 37.75], [0.63, 5.03, 36.3], [1.26, 0.63, 34.85], [0.63, 5.03, 33.4], [1.26, 0.63, 31.96], [2.52, 4.4, 43.54], [1.89, 2.52, 42.1], [2.52, 4.4, 40.65], [1.89, 2.52, 39.2], [2.52, 4.4, 37.75], [1.89, 2.52, 36.3], [2.52, 4.4, 34.85], [1.89, 2.52, 33.4], [2.52, 4.4, 31.96], [5.04, 5.66, 43.54], [4.41, 3.78, 42.1], [5.04, 5.66, 40.65], [4.41, 3.78, 39.2], [5.04, 5.66, 37.75], [4.41, 3.78, 36.3], [5.04, 5.66, 34.85], [4.41, 3.78, 33.4], [5.04, 5.66, 31.96], [0.0, 3.15, 43.54], [5.67, 1.26, 42.1], [0.0, 3.15, 40.65], [5.67, 1.26, 39.2], [0.0, 3.15, 37.75], [5.67, 1.26, 36.3], [0.0, 3.15, 34.85], [5.67, 1.26, 33.4], [0.0, 3.15, 31.96], [3.78, 1.89, 43.54], [3.15, 6.29, 42.1], [3.78, 1.89, 40.65], [3.15, 6.29, 39.2], [3.78, 1.89, 37.75], [3.15, 6.29, 36.3], [3.78, 1.89, 34.85], [3.15, 6.29, 33.4], [3.78, 1.89, 31.96]], "relaxed_positions_A": [[0.01, 0.0, 6.86], [1.58, 1.57, 8.17], [0.0, 0.0, 9.49], [1.58, 1.58, 10.97], [0.0, 0.0, 12.28], [1.57, 1.57, 13.61], [0.0, 0.0, 15.08], [1.57, 1.57, 16.42], [0.0, 0.0, 17.76], [1.57, 1.57, 19.22], [0.0, 0.0, 20.56], [1.57, 1.57, 21.9], [0.0, 0.0, 23.37], [1.57, 1.57, 24.7], [0.0, 0.0, 26.05], [1.6, 1.53, 27.53], [0.0, 0.0, 28.77], [1.58, 1.87, 30.21], [0.01, 3.15, 6.86], [1.58, 4.72, 8.17], [0.0, 3.15, 9.49], [1.58, 4.72, 10.97], [0.0, 3.15, 12.28], [1.57, 4.72, 13.61], [0.0, 3.15, 15.08], [1.57, 4.72, 16.42], [0.0, 3.15, 17.76], [1.57, 4.72, 19.22], [0.0, 3.15, 20.56], [1.57, 4.72, 21.9], [0.0, 3.15, 23.37], [1.57, 4.72, 24.7], [6.3, 3.15, 26.06], [1.62, 4.75, 27.53], [6.3, 3.15, 28.69], [1.29, 4.73, 30.2], [3.15, 0.0, 6.86], [4.73, 1.57, 8.17], [3.15, 0.0, 9.49], [4.73, 1.58, 10.97], [3.15, 0.0, 12.28], [4.72, 1.57, 13.61], [3.15, 0.0, 15.08], [4.72, 1.57, 16.42], [3.15, 0.0, 17.76], [4.72, 1.57, 19.22], [3.15, 0.0, 20.56], [4.72, 1.57, 21.9], [3.15, 0.0, 23.37], [4.72, 1.57, 24.7], [3.15, 0.0, 26.02], [4.68, 1.55, 27.53], [3.15, 6.3, 28.95], [5.02, 1.57, 30.21], [3.15, 3.15, 6.86], [4.73, 4.72, 8.17], [3.15, 3.15, 9.49], [4.73, 4.72, 10.97], [3.15, 3.15, 12.28], [4.72, 4.72, 13.61], [3.15, 3.15, 15.08], [4.72, 4.72, 16.42], [3.15, 3.15, 17.76], [4.72, 4.72, 19.22], [3.15, 3.15, 20.56], [4.72, 4.72, 21.9], [3.15, 3.15, 23.37], [4.72, 4.72, 24.7], [3.15, 3.15, 26.06], [4.7, 4.77, 27.52], [3.15, 3.15, 28.77], [4.72, 4.44, 30.2], [1.26, 0.62, 43.58], [0.63, 5.03, 42.13], [1.26, 0.62, 40.68], [0.63, 5.03, 39.24], [1.26, 0.62, 37.79], [0.63, 5.04, 36.35], [1.24, 0.6, 34.88], [0.64, 4.95, 33.43], [1.2, 0.33, 31.95], [2.52, 4.4, 43.58], [1.89, 2.51, 42.13], [2.52, 4.4, 40.68], [1.89, 2.51, 39.24], [2.52, 4.4, 37.79], [1.89, 2.51, 36.35], [2.54, 4.39, 34.88], [1.8, 2.5, 33.42], [2.81, 4.34, 31.95], [5.04, 5.66, 43.58], [4.41, 3.77, 42.13], [5.04, 5.66, 40.68], [4.41, 3.77, 39.24], [5.04, 5.66, 37.79], [4.4, 3.78, 36.35], [5.05, 5.69, 34.88], [4.49, 3.79, 33.43], [5.1, 5.95, 31.95], [-0.0, 3.14, 43.58], [5.67, 1.25, 42.13], [-0.0, 3.14, 40.68], [5.67, 1.25, 39.24], [-0.0, 3.14, 37.79], [5.66, 1.25, 36.35], [-0.0, 3.14, 34.93], [5.65, 1.34, 33.43], [-0.01, 3.16, 31.85], [3.78, 1.88, 43.58], [3.15, 6.29, 42.13], [3.78, 1.88, 40.68], [3.15, 6.29, 39.24], [3.78, 1.88, 37.79], [3.15, 6.29, 36.33], [3.75, 1.9, 34.88], [3.15, 6.29, 33.44], [3.49, 1.94, 31.96]], "largest_force_eV_per_A": 0.056}, "notes_on_the_results": {"warnings": ["The slab of OsAl₂ carries a field, by which its levels are put 0.21 eV higher at the interface than in its middle. The values are less sure for that.", "Alone, the slab of OsAl₂ has states deep in its gap, as a face that isn't fully reconstructed does. Its bare levels, the dipole and the work may therefore be far from a real surface's, and so may the line-up where the crystals hardly bond."]}, "run_times": ["structure search with the learned potential PET-MAD and D3 (117 atoms): 132 s on 16 vCPUs (AMD EPYC).", "r²SCAN+rVV10 potentials and edges of a bulk crystal in our DFT code (3 atoms): 3 s on 16 vCPUs (AMD EPYC).", "HSE06 band edges of a bulk crystal in our DFT code (3 atoms): 5 s on 16 vCPUs (AMD EPYC).", "r²SCAN+rVV10 relaxation of a slab in our DFT code, 4 runs (45 to 117 atoms): 102 to 3,811 s each on 16 vCPUs (AMD EPYC, Intel Xeon).", "r²SCAN+rVV10 single point of a slab in our DFT code (117 atoms): 666 s on 60 vCPUs (AMD EPYC).", "r²SCAN+rVV10 single point of a slab in our DFT code, 2 runs (45 to 72 atoms): 92 to 108 s each on 16 vCPUs (AMD EPYC)."]}